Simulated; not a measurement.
{"formula": "AuIBr", "space_group": "P-1", "property": "plasma frequency and Fermi velocity", "method": {"name": "r²SCAN+rVV10", "program": "The DFT code and BoltzTraP2 26.3.1", "known_error": "In our tests on 28 metals, its plasma frequencies missed the measured ones by 13% in the median and were mostly too high, most of all in the magnets Fe and FeSn, at 1.7 and 2.6 times the measured."}, "notes": ["BoltzTraP2 interpolated the bands from 13202 irreducible k-points. The sums over the Fermi surface are at 300 K, without spin–orbit coupling. The plasma frequency is Drude's, unscreened. All electrons are taken to have one mean free path λ, which isn't calculated. Correlations that make electrons heavier are left out."], "caution": "The crystal's structure or ground state is in some doubt; see the notes after the results.", "values": {"plasma_frequency_eV": 2.85, "rms_fermi_velocity_1e5_m_per_s": 4.48, "resistivity_times_mean_free_path_1e-16_ohm_m2": 29.2, "lowest_plasma_frequency_eV": 0.32, "highest_plasma_frequency_eV": 4.07, "resistivity_times_mean_free_path_along_best_axis_1e-16_ohm_m2": 13.9, "resistivity_times_mean_free_path_along_worst_axis_1e-16_ohm_m2": null}, "structure": {"cell": {"a": 4.333, "b": 6.595, "c": 6.879, "alpha": 81.84, "beta": 84.08, "gamma": 76.37}, "sites": [["Au", "2i", 0.256, 0.0058, 0.2475], ["I", "2i", 0.2731, 0.2793, 0.9253], ["Br", "2i", 0.2209, 0.7493, 0.5635]], "relaxed_in": "r²SCAN+rVV10", "starting_structure": "a guess, made by putting other elements into another crystal's structure, and relaxing or resizing it with learned potentials"}, "ground_state": {"method": "r²SCAN+rVV10", "program": "dft", "energy_above_hull_meV_per_atom": 30, "magnetic_order": "none"}, "notes_on_the_results": {"notes": ["The plasma frequency is 4.07 eV at 22° from [1−1−1], 2.76 at 11° from [01−1] and 0.32 at 24° from [111], with a root mean square of 2.85. On their own k-mesh, these sums have 0.48 states per eV and atom at the Fermi level.", "The resistivity times λ is 13.9 × 10⁻¹⁶ Ω m² at 22° from [1−1−1], 33.1 at 11° from [01−1] and 1600 at 24° from [111], with a harmonic mean of 29.2. A product of over 999 isn't given as a value, since it is only rough, and the k-mesh's noise can make it far too low.", "The remaining notes are on the crystal's structure and ground state.", "In our runs, under 1% of the halogen-rich crystals that began from a measured structure were metals without moments. So the real crystal may distort, split its valences or take moments, and have a gap, though HSE06 seldom opened one in such a metal's own structure."]}, "run_times": {"this_property": ["r²SCAN+rVV10 single point with band energies, 17 runs (6 atoms, 240 k-points): from 5 s (bands at 199 k-points) to 1.7 min (bands at 1,886 k-points) on 16 vCPUs, summing to 8.2 min.", "BoltzTraP2, band interpolation and Boltzmann transport, 3 runs (6 atoms, 2 bands): from 2 s (199 irreducible k-points) to 7 s (1,514 irreducible k-points) on 4 vCPUs (AMD EPYC), summing to 11 s.", "BoltzTraP2, band interpolation and Boltzmann transport, 2 runs (6 atoms, 2 bands): 31 s (4,502 irreducible k-points) and 8.5 min (13,202 irreducible k-points) on 32 vCPUs.", "Together these used 7.0 vCPU-hours."]}}